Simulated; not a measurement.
{"material": "Pm-3m Cu₃Au(110) on Pnma BaCeO₃(001)", "family": "metals on semiconductors and insulators", "design": {"substrate": "BaCeO3", "film": "Cu3Au", "fit": 1}, "method": "Our DFT code. r²SCAN+rVV10 with PAW at 480 eV and a dipole correction, on two stoichiometric slabs that meet at one interface, in vacuum. A metal's slab is about 12 Å thick, and another's about 18 to 22 Å, or less in the densest crystals. The learned potential PET-MAD, with D3, thins the strained film, relaxes each slab's far face, and searches the placings of a few stored endings. It moves a magnetic metal, and some other magnets, only as a whole, and those thin as a usual metal does. For up to three pairs of endings, DFT then relaxes up to 6 Å on each side of the interface, with the rest of the film rigid, and the same atoms of each slab alone. The values are those of the pair with the highest work of separation less the cost of its two cuts, which is the potential's less what the bare slabs gain in DFT. Band edges are the unstrained bulk crystals' in HSE06, plus spin–orbit shifts from r²SCAN in VASP where an element is as heavy as Cu (in a magnet, only with Se, Br, Te or I). They are lined up by the atoms' potentials in each slab's middle, and followed to the interface along any field there. Where a metal's carriers enter r²SCAN's own bands, they are read just behind the relaxed atoms. The crystals were relaxed once beforehand in VASP's r²SCAN+rVV10, and PET-MAD ranked their faces.", "check_against_measurements": {"summary": "The barriers were compared with published measurements on 249 pairs, whatever face was measured and with a pair's two barriers related by its measured gap, and were 0.45 eV off for electrons and 0.53 for holes (root mean square), with the largest misses on wide gaps. Their differences between two substrates under one metal beat predicting none, though for electrons only narrowly without the gaps of over 5 eV, but those between two metals on one substrate didn't: they were 0.44 eV off against 0.38, though 70% of those measured at 0.2 eV or more had the right sign. The works were compared with those of 62 pairs, mostly from liquid drops on ceramics or glass and then raised by 28% (the median by which the solid metals' calculated surface energies exceed their liquids' measured surface tensions), and were 0.76 J/m² too high on average, most of all on nitrides, SiC and diamond, and their differences were worse than predicting none (1.04 against 0.54 J/m²). The dipole is unchecked. Where two metals' barriers were calculated to differ by 0.65 eV or more, the measured difference was typically a third of that, so a ranking of metals is the calculation's, and may not hold in real contacts. The 25 electron barriers that were calculated at 0.6 eV or less, with 1.5 eV or more for holes, were 0.5 eV too low on average. About a fifth of the library was added after this comparison: most of its magnets, ordered alloys and semimetals, every crystal of over 24 atoms, and those with Pr, Nd or a noble gas. Eleven electron barriers with those metals, seven of them Cr's, were then 0.77 eV off, or 0.43 without Cr on BN, which was 2.2 eV too low. Three more were stopped unfinished.", "properties": {"electron barrier": {"bar": "missed, with an error in a change of substrate of 0.63 eV, against a bar of 0.40 and 1.31 for predicting no change", "least_change_taken_as_resolved": "0.65 eV"}, "hole barrier": {"bar": "missed, with an error in a change of substrate of 0.80 eV, against a bar of 0.40 and 1.71 for predicting no change", "least_change_taken_as_resolved": "0.8 eV"}}, "failed": {"a barrier's change between two metals on one substrate": "an error of 0.44 eV, against a bar of 0.40 and 0.38 for predicting no change", "work of separation": "an error in a change of 1.04 J/m², against a bar of 0.45 and 0.54 for predicting no change"}}, "known_limit": "Against measurements of liquid metals on crystals with a gap, this method's works of separation did worse than predicting no change. They are those of ideal, clean faces, and can be many times the measured ones, above all on diamond, SiC and nitrides.", "no_result": "The electrons did not reach self-consistency.", "run_times": ["structure search with the learned potential PET-MAD and D3 (120 atoms): 354 s on 16 vCPUs (AMD EPYC).", "r²SCAN+rVV10 potentials and edges of a bulk crystal in our DFT code (20 atoms): 60 s on 16 vCPUs (Intel Xeon).", "HSE06 band edges of a bulk crystal in our DFT code (20 atoms): 95 s on 60 vCPUs (AMD EPYC).", "r²SCAN+rVV10 relaxation of a slab in our DFT code (60 atoms): 44 s on 16 vCPUs (AMD EPYC).", "r²SCAN+rVV10 relaxation of a slab in our DFT code, 4 runs (60 to 120 atoms): 380 to 19,494 s each on 16 vCPUs (AMD EPYC, Intel Xeon).", "r²SCAN+rVV10 single point of a slab in our DFT code (60 atoms): 108 s on 16 vCPUs (AMD EPYC).", "r²SCAN+rVV10 single point of a slab in our DFT code, 3 runs (60 atoms): 239 to 474 s each on 16 vCPUs (AMD EPYC, Intel Xeon)."]}